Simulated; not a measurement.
{"material": "Fm-3m CeO₂(110) on F-43m AlP(110)", "family": "junctions of semiconductors and insulators", "design": {"substrate": "AlP", "film": "CeO2", "fit": 1}, "method": "One abrupt interface between two stoichiometric slabs in vacuum, at 0 K, with the film strained to the substrate. Indices are on the axes of each space group's standard setting. Each crystal was relaxed beforehand in r²SCAN+rVV10 in VASP. The learned potential PET-MAD ranked its faces and endings, and with D3 chose the arrangement, and but for magnetic metals and some other magnets set the film's thinning and inner displacements and each slab's far face, which DFT holds as they are. r²SCAN+rVV10 in our DFT code (PAW, 480 eV, dipole correction) relaxed up to 6 Å on each side of the interface, and the same atoms of each slab alone, for up to three pairs of endings. The values are those of the pair with the highest work of separation less the cost of its two cuts, which is the potential's less what the bare slabs gain in DFT. Band edges are those of the unstrained bulk crystals in HSE06, plus any spin–orbit shift from r²SCAN in VASP, lined up by the atoms' potentials in each slab's middle, and followed to the interface along any field there.", "check_against_measurements": {"summary": "The valence offsets were compared with published measurements on 103 pairs, whatever face was measured, and the conduction offsets on 40, many of them derived from measured gaps. They were 0.91 and 0.93 eV off (root mean square). Half of the valence offsets were within 0.38 eV, but 19 missed by over 1 eV, and the worst by 3.9 eV. Sorted afterwards, those with a face that is said to be made neutral by a partly filled plane, or with a warning of a field, did no better than predicting no change, and those with a gap of over 6 eV were about 1.2 eV off. The work and the dipole are unchecked. About a fifth of the library was added after this comparison: most of its magnets, ordered alloys and semimetals, every crystal of over 24 atoms, and those with Pr, Nd or a noble gas.", "properties": {"valence offset": {"bar": "missed, with a mean error in a change of 0.92 eV, against a bar of 0.35 and 1.76 for predicting no change", "least_change_taken_as_resolved": "0.95 eV"}, "conduction offset": {"bar": "missed, with a mean error in a change of 0.70 eV, against a bar of 0.35 and 1.42 for predicting no change", "least_change_taken_as_resolved": "0.95 eV"}}}, "known_limit": "Our DFT code often warns that a k-mesh, which is shifted off Γ, lacks the crystal's symmetry. For 107 bulk crystals with that warning, the HSE06 gaps were within 0.1 eV of VASP's. Its effect on the slabs is untested.", "warnings": ["Nothing tests how far the two crystals would react in time, or whether this interface could be grown. Other faces, endings or oxygen contents can give very different values."], "substrate": {"formula": "AlP", "space_group": "F-43m", "lattice_lengths_A": [5.464, 5.464, 5.464], "face": "(110)", "cells_in_the_ending": 1, "outer_planes_before_relaxing": "AlP, AlP at 1.9 Å", "on_the_relaxed_bare_face": "each element's outermost atom lies at a depth of 0.0 Å for P and 0.6 Å for Al", "hse06_gap_eV": 2.27, "r2scan_rvv10_gap_without_spin_orbit_coupling_eV": 1.86, "spin_orbit_coupling_included": false, "bare_ionisation_energy_eV": 6.29, "bare_electron_affinity_eV": 4.02}, "film": {"formula": "CeO2", "space_group": "Fm-3m", "lattice_lengths_A": [5.422, 5.422, 5.422], "face": "(110)", "cells_in_the_ending": 1, "outer_planes_before_relaxing": "CeO₂, CeO₂ at 1.9 Å", "on_the_relaxed_bare_face": "each element's outermost atom lies at a depth of 0.0 Å for O and 0.1 Å for Ce", "note": "The lattice lengths are the unstrained crystal's, and the bare levels the strained film's.", "hse06_gap_eV": 3.48, "r2scan_rvv10_gap_without_spin_orbit_coupling_eV": 2.23, "spin_orbit_coupling_included": true, "bare_ionisation_energy_eV": 6.09, "bare_electron_affinity_eV": 2.62}, "fit": "1 cell of CeO₂(110) on 1 of AlP(110), with [1-10] along [1-10], in 21.1 Å² and 50 atoms; the film is strained by +0.8% and +0.8% in the plane and −0.5% along its normal", "values": {"valence_offset_eV": -2.36, "conduction_offset_eV": -1.14, "work_of_separation_J_per_m2": 2.03, "shortest_distance_across_A": 1.78, "interface_dipole_eV": -2.55, "alignment": "staggered (type II), with the lower conduction edge in CeO₂ and the higher valence edge in AlP"}, "standard_errors": {}, "definitions": {"valence_offset_eV": "The film's valence edge less the substrate's.", "conduction_offset_eV": "The film's conduction edge less the substrate's.", "work_of_separation_J_per_m2": "The energy to part the interface into two relaxed slabs, with the film still strained.", "shortest_distance_across_A": "The shortest distance between an atom of the substrate and one of the film.", "interface_dipole_eV": "How far joining raises the film's levels against the substrate's, from where a common vacuum level puts them."}, "search": ["the learned potential PET-MAD, with D3's dispersion, relaxed 32 placings, and has a work of separation of 2.19 J/m² for this one", "AlP ends, before relaxing and in one cell of its face, in AlP, AlP at 1.9 Å", "CeO₂ ends, before relaxing and in one cell of its face, in CeO₂, CeO₂ at 1.9 Å"], "other_endings": [], "bonding": "shortest distance across 1.78 Å (O–Al, the film's atom first); contacts within 1.17 times their covalent radii and 0.7 Å of both atoms' shortest: O–Al 4.7 per nm² at 1.78 Å, Ce–P 4.7 per nm² at 2.88 Å", "structure": {"cell_A": [[3.863, 0.0, 0.0], [0.0, 5.464, 0.0], [0.0, 0.0, 50.4]], "symbols": "Al P Al P Al P Al P Al P Al P Al P Al P Al P Al P Ce O O Ce O O Ce O O Ce O O Ce O O Ce O O Ce O O Ce O O Ce O O Ce O O", "substrate_atoms": 20, "positions_from_the_learned_potential_A": [[1.93, 2.33, 7.49], [3.86, 1.22, 6.88], [3.86, 0.0, 8.9], [1.93, 4.1, 9.0], [1.93, 2.72, 10.93], [0.0, 1.34, 10.89], [0.0, 0.0, 12.84], [1.93, 4.1, 12.84], [1.93, 2.73, 14.77], [0.0, 1.37, 14.77], [0.0, 0.0, 16.7], [1.93, 4.1, 16.7], [1.93, 2.73, 18.64], [0.0, 1.37, 18.64], [3.86, 0.01, 20.6], [1.93, 4.11, 20.53], [1.93, 2.73, 22.45], [3.86, 1.37, 22.54], [0.0, 5.37, 24.48], [1.93, 4.11, 24.29], [0.01, 4.87, 43.39], [1.94, 3.57, 43.52], [1.93, 0.68, 43.52], [1.93, 2.14, 41.79], [3.86, 0.77, 41.67], [0.0, 3.51, 41.67], [0.0, 4.87, 39.72], [1.93, 3.51, 39.76], [1.93, 0.77, 39.76], [1.93, 2.14, 37.87], [0.0, 0.78, 37.87], [0.0, 3.51, 37.87], [0.0, 4.88, 35.96], [1.93, 3.51, 35.96], [1.93, 0.78, 35.96], [1.93, 2.14, 34.06], [0.0, 0.78, 34.06], [0.0, 3.51, 34.06], [0.0, 4.88, 32.15], [1.93, 3.51, 32.15], [1.93, 0.78, 32.15], [1.93, 2.15, 30.29], [0.0, 0.76, 30.22], [0.0, 3.5, 30.25], [0.0, 4.85, 28.33], [1.93, 3.57, 28.42], [1.93, 0.83, 28.22], [1.94, 2.23, 26.53], [3.86, 0.82, 26.0], [3.86, 3.38, 26.7]], "relaxed_positions_A": [[1.93, 2.33, 7.49], [3.86, 1.22, 6.88], [3.86, 0.0, 8.9], [1.93, 4.1, 9.0], [1.93, 2.72, 10.93], [0.0, 1.34, 10.89], [0.0, 0.0, 12.84], [1.93, 4.1, 12.84], [1.93, 2.73, 14.77], [0.0, 1.37, 14.77], [0.0, 0.0, 16.7], [1.93, 4.1, 16.7], [1.93, 2.73, 18.64], [0.0, 1.37, 18.64], [3.86, 0.01, 20.6], [1.93, 4.11, 20.54], [1.93, 2.72, 22.44], [3.86, 1.35, 22.56], [0.0, 5.38, 24.51], [1.93, 4.1, 24.32], [0.01, 4.9, 43.4], [1.94, 3.6, 43.53], [1.93, 0.71, 43.53], [1.93, 2.17, 41.8], [3.86, 0.8, 41.68], [0.0, 3.54, 41.68], [0.0, 4.9, 39.73], [1.93, 3.54, 39.77], [1.93, 0.8, 39.78], [1.93, 2.17, 37.88], [0.0, 0.81, 37.88], [0.0, 3.54, 37.88], [0.0, 4.9, 35.97], [1.93, 3.54, 35.97], [1.93, 0.81, 35.97], [1.93, 2.17, 34.07], [0.0, 0.81, 34.07], [0.0, 3.54, 34.07], [0.0, 4.9, 32.16], [1.93, 3.54, 32.16], [1.93, 0.81, 32.16], [1.93, 2.18, 30.27], [0.0, 0.8, 30.23], [0.0, 3.53, 30.27], [0.0, 4.89, 28.33], [1.93, 3.61, 28.44], [1.93, 0.86, 28.26], [1.93, 2.26, 26.53], [3.86, 0.81, 26.06], [3.86, 3.4, 26.72]], "largest_force_eV_per_A": 0.021}, "run_times": ["structure search with the learned potential PET-MAD and D3 (50 atoms): 117 s on 16 vCPUs (Intel Xeon).", "r²SCAN+rVV10 potentials and edges of a bulk crystal in our DFT code (2 atoms): 12 s on 16 vCPUs (AMD EPYC).", "HSE06 band edges of a bulk crystal in our DFT code (2 atoms): 4 s on 16 vCPUs (AMD EPYC).", "r²SCAN+rVV10 potentials and edges of a bulk crystal in our DFT code (3 atoms): 14 s on 16 vCPUs (AMD EPYC).", "HSE06 band edges of a bulk crystal in our DFT code (3 atoms): 74 s on 16 vCPUs (AMD EPYC).", "r²SCAN+rVV10 relaxation of a slab in our DFT code, 2 runs (30 to 50 atoms): 119 to 455 s each on 16 vCPUs (AMD EPYC).", "r²SCAN+rVV10 single point of a slab in our DFT code, 2 runs (30 to 50 atoms): 47 to 289 s each on 16 vCPUs (AMD EPYC).", "r²SCAN+rVV10 relaxation of a slab in our DFT code (20 atoms): 17 s on 16 vCPUs (AMD EPYC).", "r²SCAN+rVV10 single point of a slab in our DFT code (20 atoms): 6 s on 16 vCPUs (AMD EPYC)."]}